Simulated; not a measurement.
{"material": "C2/c K₂PaF₇(001) on P2/c YTaO₄(11-1)", "family": "junctions of semiconductors and insulators", "design": {"substrate": "YTaO4", "film": "K2PaF7", "fit": 1}, "method": "One abrupt interface between two stoichiometric slabs in vacuum, at 0 K, with the film strained to the substrate. Indices are on the axes of each space group's standard setting. Each crystal was relaxed beforehand in r²SCAN+rVV10 in VASP. The learned potential PET-MAD ranked its faces and endings, and with D3 chose the arrangement, and but for magnetic metals and some other magnets set the film's thinning and inner displacements and each slab's far face, which DFT holds as they are. r²SCAN+rVV10 in our DFT code (PAW, 480 eV, dipole correction) relaxed up to 6 Å on each side of the interface, and the same atoms of each slab alone, for up to three pairs of endings. The values are those of the pair with the highest work of separation less the cost of its two cuts, which is the potential's less what the bare slabs gain in DFT. Band edges are those of the unstrained bulk crystals in HSE06, plus any spin–orbit shift from r²SCAN in VASP, lined up by the atoms' potentials in each slab's middle, and followed to the interface along any field there.", "check_against_measurements": {"summary": "The valence offsets were compared with published measurements on 103 pairs, whatever face was measured, and the conduction offsets on 40, many of them derived from measured gaps. They were 0.91 and 0.93 eV off (root mean square). Half of the valence offsets were within 0.38 eV, but 19 missed by over 1 eV, and the worst by 3.9 eV. Sorted afterwards, those with a face that is said to be made neutral by a partly filled plane, or with a warning of a field, did no better than predicting no change, and those with a gap of over 6 eV were about 1.2 eV off. The work and the dipole are unchecked. About a fifth of the library was added after this comparison: most of its magnets, ordered alloys and semimetals, every crystal of over 24 atoms, and those with Pr, Nd or a noble gas.", "properties": {"valence offset": {"bar": "missed, with a mean error in a change of 0.92 eV, against a bar of 0.35 and 1.76 for predicting no change", "least_change_taken_as_resolved": "0.95 eV"}, "conduction offset": {"bar": "missed, with a mean error in a change of 0.70 eV, against a bar of 0.35 and 1.42 for predicting no change", "least_change_taken_as_resolved": "0.95 eV"}}}, "warnings": ["Nothing tests how far the two crystals would react in time, or whether this interface could be grown. Other faces, endings or oxygen contents can give very different values."], "caution": "Some of these results are doubtful; see the notes after them.", "substrate": {"formula": "YTaO4", "space_group": "P2/c", "lattice_lengths_A": [5.108, 5.432, 5.293], "face": "(11-1)", "cells_in_the_ending": 1, "outer_planes_before_relaxing": "O₃, Y₂TaO at 1.0 Å, TaO at 1.3 Å, O₃ at 2.0 Å", "on_the_relaxed_bare_face": "each element's outermost atom lies at a depth of 0.0 Å for O, 1.1 Å for Ta and 1.1 Å for Y", "hse06_gap_eV": 5.63, "r2scan_rvv10_gap_without_spin_orbit_coupling_eV": 4.56, "spin_orbit_coupling_included": true, "bare_ionisation_energy_eV": 8.23, "bare_electron_affinity_eV": 2.6}, "film": {"formula": "K2PaF7", "space_group": "C2/c", "lattice_lengths_A": [13.579, 6.624, 8.084], "face": "(001)", "cells_in_the_ending": 1, "outer_planes_before_relaxing": "F, F at 0.9 Å, F at 1.4 Å, K₂PaF at 2.1 Å (the cut goes through a plane of F₂, and leaves it partly filled, with F)", "on_the_relaxed_bare_face": "each element's outermost atom lies at a depth of 0.0 Å for F, 1.9 Å for Pa and 1.9 Å for K", "note": "The lattice lengths are the unstrained crystal's, and the bare levels the strained film's.", "hse06_gap_eV": 5.92, "r2scan_rvv10_gap_without_spin_orbit_coupling_eV": 4.61, "spin_orbit_coupling_included": true, "bare_ionisation_energy_eV": 10.33, "bare_electron_affinity_eV": 4.41}, "fit": "1 cell of K₂PaF₇(001) on 1 of YTaO₄(11-1), with [010] along [101], in 46.2 Å² and 132 atoms; the film is strained by +4.7% and −1.9% in the plane and −0.5% along its normal", "values": {"valence_offset_eV": -2.24, "conduction_offset_eV": -1.96, "work_of_separation_J_per_m2": 1.05, "shortest_distance_across_A": 2.0, "interface_dipole_eV": -0.14, "alignment": "staggered (type II), with the lower conduction edge in K₂PaF₇ and the higher valence edge in YTaO₄"}, "standard_errors": {}, "definitions": {"valence_offset_eV": "The film's valence edge less the substrate's.", "conduction_offset_eV": "The film's conduction edge less the substrate's.", "work_of_separation_J_per_m2": "The energy to part the interface into two relaxed slabs, with the film still strained.", "shortest_distance_across_A": "The shortest distance between an atom of the substrate and one of the film.", "interface_dipole_eV": "How far joining raises the film's levels against the substrate's, from where a common vacuum level puts them."}, "search": ["the learned potential PET-MAD, with D3's dispersion, relaxed 32 placings, and has a work of separation of 1.18 J/m² for this one", "YTaO₄ ends, before relaxing and in one cell of its face, in O₃, Y₂TaO at 1.0 Å, TaO at 1.3 Å, O₃ at 2.0 Å", "K₂PaF₇ ends, before relaxing and in one cell of its face, in F, F at 0.9 Å, F at 1.4 Å, K₂PaF at 2.1 Å (the cut goes through a plane of F₂, and leaves it partly filled, with F)"], "other_endings": [], "bonding": "shortest distance across 2.00 Å (F–Ta, the film's atom first); contacts within 1.17 times their covalent radii and 0.7 Å of both atoms' shortest: F–Ta 2.2 per nm² at 2.00 Å, Pa–O 2.2 per nm² at 2.16 Å, F–Y 4.3 per nm² at 2.32–2.56 Å, K–O 4.3 per nm² at 2.69–3.10 Å", "structure": {"cell_A": [[6.925, 0.0, 0.0], [3.324, 6.674, 0.0], [0.0, 0.0, 53.76]], "symbols": "O O O O Ta Y Y Ta O O O O O O O O Ta Y Y Ta O O O O O O O O Ta Y Y Ta O O O O O O O O Ta Y Y Ta O O O O O O O O Ta Y Y Ta O O O O O O O O Ta Y Y Ta O O O O F F F K Pa F K F F F F F F K Pa F K F F F F F F K Pa F K F F F F F F K Pa F K F F F F F F K Pa F K F F F F F F K Pa F K F F F", "substrate_atoms": 72, "positions_from_the_learned_potential_A": [[7.84, 4.75, 7.45], [4.75, 5.14, 7.86], [6.84, 0.86, 7.75], [2.74, 1.31, 8.19], [6.52, 4.1, 8.58], [4.83, 0.47, 8.59], [3.0, 3.63, 8.66], [1.3, 0.18, 8.71], [5.1, 2.73, 8.57], [7.83, 3.15, 9.54], [6.47, 5.69, 9.63], [2.85, 5.72, 9.68], [1.21, 0.61, 10.67], [4.78, 0.8, 10.85], [3.31, 3.15, 10.87], [6.01, 3.63, 11.52], [9.76, 6.23, 11.58], [8.12, 2.7, 11.71], [6.3, 5.94, 11.85], [4.66, 2.43, 11.95], [8.4, 5.03, 12.01], [4.21, 5.48, 12.62], [6.34, 1.23, 12.68], [2.94, 1.34, 12.84], [4.54, 2.9, 13.87], [8.07, 3.02, 14.03], [6.59, 5.44, 14.09], [9.34, 5.88, 14.71], [2.84, 1.82, 14.76], [4.5, 4.99, 14.88], [6.3, 1.51, 14.98], [7.96, 4.67, 15.11], [1.47, 0.62, 15.15], [4.21, 1.06, 15.77], [2.74, 3.48, 15.84], [6.27, 3.6, 16.0], [7.86, 5.16, 17.02], [4.46, 5.27, 17.18], [6.59, 1.02, 17.25], [2.41, 1.46, 17.87], [6.16, 4.08, 17.91], [4.5, 0.57, 18.04], [2.7, 3.76, 18.14], [1.04, 0.25, 18.26], [4.79, 2.87, 18.31], [7.53, 3.31, 18.93], [6.06, 5.74, 18.99], [9.59, 5.85, 19.15], [0.94, 0.74, 20.18], [4.46, 0.86, 20.33], [2.99, 3.29, 20.4], [5.73, 3.72, 21.0], [9.49, 6.32, 21.08], [7.83, 2.82, 21.19], [6.02, 6.02, 21.33], [4.36, 2.52, 21.42], [8.11, 5.13, 21.47], [3.93, 5.6, 22.12], [6.05, 1.3, 22.15], [2.66, 1.43, 22.31], [4.29, 3.03, 23.31], [7.75, 3.11, 23.42], [6.3, 5.48, 23.6], [9.06, 5.94, 24.23], [2.54, 1.93, 24.23], [4.22, 5.06, 24.45], [5.96, 1.54, 24.43], [7.7, 4.68, 24.57], [1.14, 0.76, 24.78], [3.9, 1.17, 25.16], [2.47, 3.58, 25.24], [6.17, 3.52, 25.52], [7.65, 3.58, 46.31], [5.37, 4.77, 45.47], [8.13, 6.21, 45.17], [4.11, 2.07, 44.41], [7.21, 4.38, 44.44], [2.43, 4.0, 44.14], [3.69, 6.33, 44.05], [7.11, 2.24, 44.0], [6.23, 6.48, 43.41], [5.47, 3.95, 43.02], [5.14, 0.78, 42.27], [7.87, 4.84, 42.24], [2.69, 2.02, 41.94], [3.36, 4.37, 41.13], [3.37, 0.09, 41.17], [1.15, 0.04, 41.33], [6.88, 2.42, 41.1], [6.06, 4.85, 40.42], [4.37, 2.01, 39.96], [8.36, 6.13, 39.89], [1.92, 3.09, 39.07], [2.58, 0.53, 39.0], [4.22, 4.37, 38.54], [0.08, 0.11, 37.89], [3.61, 2.42, 37.84], [5.83, 2.43, 37.86], [6.93, 4.76, 37.82], [4.28, 0.5, 37.12], [2.5, 4.29, 36.69], [1.94, 1.73, 36.62], [4.92, 5.44, 35.81], [4.36, 2.88, 35.74], [9.5, 6.67, 35.31], [6.85, 2.41, 34.61], [3.25, 4.75, 34.59], [7.96, 4.74, 34.57], [3.45, 0.39, 34.54], [2.63, 2.8, 33.88], [4.27, 6.64, 33.43], [4.94, 4.09, 33.36], [5.42, 1.05, 32.54], [9.41, 5.16, 32.47], [7.65, 2.4, 31.8], [6.9, 4.82, 31.48], [0.2, 0.36, 31.27], [2.39, 0.39, 31.32], [3.64, 2.64, 31.3], [4.05, 5.07, 30.45], [5.87, 2.74, 29.77], [8.58, 6.58, 30.22], [8.07, 3.1, 27.9], [0.69, 0.79, 29.22], [6.41, 5.21, 28.8], [2.61, 0.8, 27.52], [5.97, 3.41, 27.7], [3.88, 3.05, 28.05], [9.43, 5.4, 28.09], [5.98, 1.32, 26.97], [7.52, 5.36, 26.43], [4.63, 5.24, 26.66]], "relaxed_positions_A": [[7.84, 4.75, 7.45], [4.75, 5.14, 7.86], [6.84, 0.86, 7.75], [2.74, 1.31, 8.19], [6.52, 4.1, 8.58], [4.83, 0.47, 8.59], [3.0, 3.63, 8.66], [1.3, 0.18, 8.71], [5.1, 2.73, 8.57], [7.83, 3.15, 9.54], [6.47, 5.69, 9.63], [2.85, 5.72, 9.68], [1.21, 0.61, 10.67], [4.78, 0.8, 10.85], [3.31, 3.15, 10.87], [6.01, 3.63, 11.52], [9.76, 6.23, 11.58], [8.12, 2.7, 11.71], [6.3, 5.94, 11.85], [4.66, 2.43, 11.95], [8.4, 5.03, 12.01], [4.21, 5.48, 12.62], [6.34, 1.23, 12.68], [2.94, 1.34, 12.84], [4.54, 2.9, 13.87], [8.07, 3.02, 14.03], [6.59, 5.44, 14.09], [9.34, 5.88, 14.71], [2.84, 1.82, 14.76], [4.5, 4.99, 14.88], [6.3, 1.51, 14.98], [7.96, 4.67, 15.11], [1.47, 0.62, 15.15], [4.21, 1.06, 15.77], [2.74, 3.48, 15.84], [6.27, 3.6, 16.0], [7.86, 5.16, 17.02], [4.46, 5.27, 17.18], [6.59, 1.02, 17.25], [2.41, 1.46, 17.87], [6.16, 4.08, 17.91], [4.5, 0.57, 18.04], [2.7, 3.76, 18.14], [1.04, 0.25, 18.26], [4.79, 2.87, 18.31], [7.53, 3.31, 18.93], [6.06, 5.74, 18.99], [9.59, 5.85, 19.15], [0.94, 0.74, 20.18], [4.47, 0.86, 20.34], [2.99, 3.29, 20.41], [5.73, 3.72, 21.01], [9.48, 6.33, 21.07], [7.82, 2.82, 21.18], [6.02, 6.02, 21.31], [4.36, 2.52, 21.42], [8.11, 5.14, 21.48], [3.92, 5.6, 22.13], [6.05, 1.3, 22.16], [2.66, 1.42, 22.31], [4.29, 3.03, 23.32], [7.75, 3.11, 23.43], [6.3, 5.47, 23.61], [9.06, 5.95, 24.25], [2.55, 1.93, 24.22], [4.21, 5.07, 24.42], [5.97, 1.54, 24.42], [7.7, 4.68, 24.57], [1.15, 0.76, 24.79], [3.9, 1.16, 25.17], [2.47, 3.59, 25.24], [6.17, 3.52, 25.52], [7.63, 3.65, 46.26], [5.35, 4.84, 45.43], [8.1, 6.28, 45.13], [4.09, 2.13, 44.37], [7.19, 4.45, 44.4], [2.41, 4.07, 44.1], [3.66, 6.4, 44.01], [7.08, 2.3, 43.95], [6.2, 6.55, 43.36], [5.44, 4.02, 42.98], [5.11, 0.85, 42.23], [7.85, 4.91, 42.2], [2.67, 2.08, 41.89], [3.33, 4.44, 41.09], [3.35, 0.16, 41.12], [1.13, 0.11, 41.28], [6.85, 2.49, 41.05], [6.03, 4.91, 40.37], [4.34, 2.08, 39.92], [8.34, 6.2, 39.84], [1.89, 3.15, 39.03], [2.56, 0.6, 38.95], [4.2, 4.43, 38.5], [0.06, 0.17, 37.85], [3.58, 2.49, 37.8], [5.8, 2.5, 37.81], [6.91, 4.83, 37.77], [4.26, 0.57, 37.08], [2.47, 4.36, 36.64], [1.91, 1.8, 36.58], [4.9, 5.51, 35.76], [4.34, 2.94, 35.7], [9.47, 6.74, 35.26], [6.82, 2.48, 34.57], [3.23, 4.82, 34.54], [7.93, 4.81, 34.53], [3.42, 0.46, 34.49], [2.61, 2.87, 33.84], [4.25, 6.71, 33.39], [4.91, 4.15, 33.31], [5.4, 1.11, 32.49], [9.39, 5.23, 32.42], [7.64, 2.44, 31.78], [6.85, 4.86, 31.38], [0.16, 0.42, 31.24], [2.35, 0.44, 31.32], [3.61, 2.69, 31.23], [4.05, 5.14, 30.46], [5.9, 2.76, 29.74], [8.6, 6.61, 30.18], [8.04, 3.13, 27.89], [0.7, 0.8, 29.22], [6.43, 5.22, 28.81], [2.63, 0.82, 27.51], [5.97, 3.47, 27.66], [3.91, 3.05, 28.09], [9.44, 5.41, 28.05], [5.98, 1.37, 26.98], [7.48, 5.36, 26.44], [4.65, 5.21, 26.69]], "largest_force_eV_per_A": 0.02}, "notes_on_the_results": {"warnings": ["K₂PaF₇'s bare levels, and so the dipole, are those of its partly filled plane, and may be far from a real surface's. So may the line-up, where the crystals hardly bond.", "The joined cell has rearranged, moving an atom of F in K₂PaF₇ by 3.4 Å, and another search could end elsewhere."]}, "run_times": ["structure search with the learned potential PET-MAD and D3 (132 atoms): 443 s on 16 vCPUs (AMD EPYC).", "r²SCAN+rVV10 potentials and edges of a bulk crystal in our DFT code (12 atoms): 4 s on 16 vCPUs (AMD EPYC).", "HSE06 band edges of a bulk crystal in our DFT code (12 atoms): 12 s on 16 vCPUs (AMD EPYC).", "r²SCAN+rVV10 potentials and edges of a bulk crystal in our DFT code (20 atoms): 11 s on 16 vCPUs (AMD EPYC).", "HSE06 band edges of a bulk crystal in our DFT code (20 atoms): 51 s on 60 vCPUs (Intel Xeon).", "r²SCAN+rVV10 relaxation of a slab in our DFT code, 2 runs (60 to 132 atoms): 375 to 3,334 s each on 16 vCPUs (Intel Xeon).", "r²SCAN+rVV10 single point of a slab in our DFT code, 2 runs (60 to 132 atoms): 150 to 601 s each on 16 vCPUs (Intel Xeon).", "r²SCAN+rVV10 relaxation of a slab in our DFT code (72 atoms): 99 s on 16 vCPUs (Intel Xeon).", "r²SCAN+rVV10 single point of a slab in our DFT code (72 atoms): 51 s on 16 vCPUs (Intel Xeon)."]}